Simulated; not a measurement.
{"series": "Wet etching by H₂O₂ with NH₃, as an oxidant, with 3 further water molecules: Si–SiH₃, with H or OH on the centre", "what_changes": "the number of OH groups on the centre", "about": "These values are gathered from the members' own records, and the series may have further members that aren't given here. A pair of members is compared in the methods that have both. The methods disagree on it if two put it in opposite orders, each by more than any stated margin, and it's otherwise too close to tell if one is within that margin. Signs are counted likewise. A percentage is null where the mean size is within the margin. Agreement between methods doesn't show that they're right.", "quantities": [{"quantity": "the free-energy barrier at 25 °C, in kJ/mol, as the largest rise from the separate reactants, their complex or an intermediate", "methods_and_checks": ["Each cluster is a free molecule, whose name gives the bond that breaks after a dash, or as atoms 1 and 2 of its SMILES, and one step's rate isn't a film's etch rate. The functionals' values are def2-TZVPD single points by PySCF 2.15.1, in SMD water unless another continuum is named, on B3LYP-D4's structures, which a learned potential proposed, and with B3LYP-D4's vibrations. Any CCSD(T) is Psi4 1.11's DLPNO, with MP2's correction to the basis limit and ωB97M-V's solvation. The separate reactants are the cluster alone, and the etchant with its waters, each at 1 mol/L but for water, which is pure. Every method's barrier is along the path whose top is the lowest found by ωB97M-V, though it may start from a minimum beside that path, and every method's highest free energy is on that same path, which needn't be the lowest by the other methods. These calculations missed their check against measurements. ωB97M-V's barriers are 13 kJ/mol (17%) off on average for molecules in water, and order 49 of 53 clearly different pairs rightly, but its differences are about as far off as the measured ones are large. Against films' etch rates it's 27 kJ/mol (30%) off for Si, Ge and their compounds, and 44 (54%) too low for metals' oxides. It orders only 24 of 35 clear pairs of films rightly, and wrongly makes nitride faster than silica in dilute HF, and Ge slower than Si in H₂O₂.", "In our oxidations by peroxides, ωB97M-V is on average 14 kJ/mol (about 12% of the barrier) above CCSD(T) at 100 highest saddles whose O–O is over 1.7 Å, by up to 49, but on average level with it at 292 shorter ones. So a barrier with a long O–O is probably too high, and its choice between two mechanisms with unlike O–O lengths is unreliable.", "The products' complex is the lowest oxidised form that was found, which may lie further steps beyond the last saddle.", "The etchant's parts start together, and the cost of bringing them together from a dilute bath is left out."], "members": [{"member": "SiH₃–SiH₃", "note": "Oxidation in several steps. Its zero leaves out the coming together of NH₃ and H₂O₂ from a dilute bath, whose free energy is +3 kJ/mol by ωB97M-V at 1 mol/L, from three waters round each.", "ωB97M-V": 86.2, "PBE0-D3(BJ)": 76.7, "r²SCAN-D4": 54.3, "LC-ωPBE-D3(BJ)": 108.8, "CCSD(T)": 81.6, "ωB97M-V in C-PCM": 87.3}, {"member": "SiH₂(OH)–SiH₃", "note": "Oxidation in several steps. Its zero leaves out the coming together of NH₃ and H₂O₂ from a dilute bath, whose free energy is +3 kJ/mol by ωB97M-V at 1 mol/L, from three waters round each.", "ωB97M-V": 51.1, "PBE0-D3(BJ)": 44.8, "r²SCAN-D4": 29.0, "LC-ωPBE-D3(BJ)": 71.2, "CCSD(T)": 50.6, "ωB97M-V in C-PCM": 54.9}, {"member": "SiH(OH)₂–SiH₃", "note": "Oxidation in several steps. Its zero leaves out the coming together of NH₃ and H₂O₂ from a dilute bath, whose free energy is +3 kJ/mol by ωB97M-V at 1 mol/L, from three waters round each.", "ωB97M-V": 46.1, "PBE0-D3(BJ)": 42.4, "r²SCAN-D4": 34.6, "LC-ωPBE-D3(BJ)": 65.1, "CCSD(T)": 49.3, "ωB97M-V in C-PCM": 46.7}, {"member": "Si(OH)₃–SiH₃", "note": "Oxidation in several steps. Its zero leaves out the coming together of NH₃ and H₂O₂ from a dilute bath, whose free energy is +3 kJ/mol by ωB97M-V at 1 mol/L, from three waters round each.", "ωB97M-V": 55.9, "PBE0-D3(BJ)": 49.5, "r²SCAN-D4": 41.0, "LC-ωPBE-D3(BJ)": 77.9, "ωB97M-V in C-PCM": 55.0}], "agreement": {"margin": 4.0, "all methods": {"on_each_member's_sign": {"agree": 4, "disagree": 0}, "on_each_pair's_order": {"agree": 4, "disagree": 1, "too_close_to_tell": 1}}, "PBE0-D3(BJ) against ωB97M-V": {"on_each_member's_sign": {"agree": 4, "disagree": 0}, "on_each_pair's_order": {"agree": 5, "disagree": 0, "too_close_to_tell": 1}, "mean_difference": -6.48, "mean_absolute_difference_as_percent_of_the_mean_size": 10.8, "mean_absolute_difference_in_changes_between_members_as_percent_of_their_mean_size": 14.0}, "r²SCAN-D4 against ωB97M-V": {"on_each_member's_sign": {"agree": 4, "disagree": 0}, "on_each_pair's_order": {"agree": 5, "disagree": 1}, "mean_difference": -20.1, "mean_absolute_difference_as_percent_of_the_mean_size": 33.6, "mean_absolute_difference_in_changes_between_members_as_percent_of_their_mean_size": 54.7}, "LC-ωPBE-D3(BJ) against ωB97M-V": {"on_each_member's_sign": {"agree": 4, "disagree": 0}, "on_each_pair's_order": {"agree": 6, "disagree": 0}, "mean_difference": 20.9, "mean_absolute_difference_as_percent_of_the_mean_size": 35.0, "mean_absolute_difference_in_changes_between_members_as_percent_of_their_mean_size": 10.2}, "ωB97M-V in C-PCM against ωB97M-V": {"on_each_member's_sign": {"agree": 4, "disagree": 0}, "on_each_pair's_order": {"agree": 5, "disagree": 0, "too_close_to_tell": 1}, "mean_difference": 1.15, "mean_absolute_difference_as_percent_of_the_mean_size": 2.7, "mean_absolute_difference_in_changes_between_members_as_percent_of_their_mean_size": 11.7}, "CCSD(T) against ωB97M-V": {"on_each_member's_sign": {"agree": 3, "disagree": 0}, "on_each_pair's_order": {"agree": 2, "disagree": 0, "too_close_to_tell": 1}, "mean_difference": -0.633, "mean_absolute_difference_as_percent_of_the_mean_size": 4.5, "mean_absolute_difference_in_changes_between_members_as_percent_of_their_mean_size": 19.5}}}, {"quantity": "the path's highest free energy above the separate reactants at 25 °C, in kJ/mol", "methods_and_checks": ["Each cluster is a free molecule, whose name gives the bond that breaks after a dash, or as atoms 1 and 2 of its SMILES, and one step's rate isn't a film's etch rate. The functionals' values are def2-TZVPD single points by PySCF 2.15.1, in SMD water unless another continuum is named, on B3LYP-D4's structures, which a learned potential proposed, and with B3LYP-D4's vibrations. Any CCSD(T) is Psi4 1.11's DLPNO, with MP2's correction to the basis limit and ωB97M-V's solvation. The separate reactants are the cluster alone, and the etchant with its waters, each at 1 mol/L but for water, which is pure. Every method's barrier is along the path whose top is the lowest found by ωB97M-V, though it may start from a minimum beside that path, and every method's highest free energy is on that same path, which needn't be the lowest by the other methods. These calculations missed their check against measurements. ωB97M-V's barriers are 13 kJ/mol (17%) off on average for molecules in water, and order 49 of 53 clearly different pairs rightly, but its differences are about as far off as the measured ones are large. Against films' etch rates it's 27 kJ/mol (30%) off for Si, Ge and their compounds, and 44 (54%) too low for metals' oxides. It orders only 24 of 35 clear pairs of films rightly, and wrongly makes nitride faster than silica in dilute HF, and Ge slower than Si in H₂O₂.", "In our oxidations by peroxides, ωB97M-V is on average 14 kJ/mol (about 12% of the barrier) above CCSD(T) at 100 highest saddles whose O–O is over 1.7 Å, by up to 49, but on average level with it at 292 shorter ones. So a barrier with a long O–O is probably too high, and its choice between two mechanisms with unlike O–O lengths is unreliable.", "The products' complex is the lowest oxidised form that was found, which may lie further steps beyond the last saddle.", "The etchant's parts start together, and the cost of bringing them together from a dilute bath is left out."], "members": [{"member": "SiH₃–SiH₃", "ωB97M-V": 86.2, "PBE0-D3(BJ)": 76.7, "r²SCAN-D4": 54.3, "LC-ωPBE-D3(BJ)": 108.8, "CCSD(T)": 81.6, "ωB97M-V in C-PCM": 87.3}, {"member": "SiH₂(OH)–SiH₃", "ωB97M-V": 51.1, "PBE0-D3(BJ)": 44.8, "r²SCAN-D4": 29.0, "LC-ωPBE-D3(BJ)": 71.2, "CCSD(T)": 50.6, "ωB97M-V in C-PCM": 54.9}, {"member": "SiH(OH)₂–SiH₃", "ωB97M-V": 46.1, "PBE0-D3(BJ)": 42.4, "r²SCAN-D4": 34.6, "LC-ωPBE-D3(BJ)": 65.1, "CCSD(T)": 49.3, "ωB97M-V in C-PCM": 46.7}, {"member": "Si(OH)₃–SiH₃", "ωB97M-V": 55.9, "PBE0-D3(BJ)": 49.5, "r²SCAN-D4": 41.0, "LC-ωPBE-D3(BJ)": 77.9, "ωB97M-V in C-PCM": 55.0}], "agreement": {"margin": 4.0, "all methods": {"on_each_member's_sign": {"agree": 4, "disagree": 0}, "on_each_pair's_order": {"agree": 4, "disagree": 1, "too_close_to_tell": 1}}, "PBE0-D3(BJ) against ωB97M-V": {"on_each_member's_sign": {"agree": 4, "disagree": 0}, "on_each_pair's_order": {"agree": 5, "disagree": 0, "too_close_to_tell": 1}, "mean_difference": -6.48, "mean_absolute_difference_as_percent_of_the_mean_size": 10.8, "mean_absolute_difference_in_changes_between_members_as_percent_of_their_mean_size": 14.0}, "r²SCAN-D4 against ωB97M-V": {"on_each_member's_sign": {"agree": 4, "disagree": 0}, "on_each_pair's_order": {"agree": 5, "disagree": 1}, "mean_difference": -20.1, "mean_absolute_difference_as_percent_of_the_mean_size": 33.6, "mean_absolute_difference_in_changes_between_members_as_percent_of_their_mean_size": 54.7}, "LC-ωPBE-D3(BJ) against ωB97M-V": {"on_each_member's_sign": {"agree": 4, "disagree": 0}, "on_each_pair's_order": {"agree": 6, "disagree": 0}, "mean_difference": 20.9, "mean_absolute_difference_as_percent_of_the_mean_size": 35.0, "mean_absolute_difference_in_changes_between_members_as_percent_of_their_mean_size": 10.2}, "ωB97M-V in C-PCM against ωB97M-V": {"on_each_member's_sign": {"agree": 4, "disagree": 0}, "on_each_pair's_order": {"agree": 5, "disagree": 0, "too_close_to_tell": 1}, "mean_difference": 1.15, "mean_absolute_difference_as_percent_of_the_mean_size": 2.7, "mean_absolute_difference_in_changes_between_members_as_percent_of_their_mean_size": 11.7}, "CCSD(T) against ωB97M-V": {"on_each_member's_sign": {"agree": 3, "disagree": 0}, "on_each_pair's_order": {"agree": 2, "disagree": 0, "too_close_to_tell": 1}, "mean_difference": -0.633, "mean_absolute_difference_as_percent_of_the_mean_size": 4.5, "mean_absolute_difference_in_changes_between_members_as_percent_of_their_mean_size": 19.5}}}]}